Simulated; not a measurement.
{"formula": "Ra2AgF8", "space_group": "Immm", "property": "effective masses", "method": {"name": "r²SCAN without spin–orbit coupling or phonons, as the bare bands' conductivity masses, averaged over each edge's carriers at 300 K", "program": "The DFT code and BoltzTraP2 26.3.1"}, "notes": ["A carrier's mass is the harmonic mean over directions.", "The distance to the next band is the least at one k-point, among the states within 0.1 eV of the edge.", "The masses are averaged over magnetic domains.", "The moments are held in their order, which a real crystal may have lost at 300 K. Another order, even of nearly the same energy, can halve or double a heavy mass.", "Values are capped at 50 mₑ. A heavier mass is only rough, and the interpolation's noise can make it far too light.", "The remaining notes are on the crystal's structure and ground state.", "Nearly all the compounds of Ra from which the hull is built are copies of like elements' compounds, so a missing competing phase is likelier than usual.", "Where the moments lie on non-metals, the gap in r²SCAN can be far narrower than a hybrid functional's.", "r²SCAN can choose the wrong magnetic order, or give one to a crystal that really has none."], "caution": "Some of these results are doubtful; see the notes after them.", "values": {"electron_mass_mₑ": "over 50", "electron_masses_by_direction_mₑ": {"along b": 37, "along a": "over 50", "along c": "over 50"}, "electron_density_of_states_mass_mₑ": 21, "effective_density_of_conduction_states_at_300_K_per_cm3": 2.4e+21, "distance_to_the_next_conduction_band_of_its_spin_eV": 0.72, "hole_mass_mₑ": 3.8, "hole_masses_by_direction_mₑ": {"along a": 1.3, "along b": "over 50", "along c": "over 50"}, "hole_density_of_states_mass_mₑ": 8.7, "effective_density_of_valence_states_at_300_K_per_cm3": 6.5e+20, "distance_to_the_next_valence_band_of_its_spin_eV": 0.12}, "structure": {"cell": {"a": 4.859, "b": 5.335, "c": 13.745}, "sites": [["Ag", "2a", 0, 0, 0], ["Ra", "4i", 0, 0, 0.3282], ["F", "4h", 0, 0.3145, 0.5], ["F", "4j", 0.5, 0, 0.2253], ["F", "8l", 0, 0.2455, 0.1041]], "relaxed_in": "r²SCAN", "starting_structure": "a guess, made by putting other elements into another crystal's structure, with its cell estimated from like compounds, by learned potentials and a fit to DFT's volumes"}, "ground_state": {"method": "r²SCAN", "program": "dft", "energy_above_hull_meV_per_atom": 34, "magnetic_order": "antiferromagnetic", "kind_of_order_is_decided_in_this_method": false}, "notes_on_the_results": {"notes": ["Electrons: 37.0 mₑ along b, 380 along a and 450 along c, with a harmonic mean of 94. Their density-of-states mass, with all bands and valleys, is 20.7 mₑ. At the edge's own wavevector, the next band of its spin lies 0.89 eV higher. Among the states within 0.1 eV of the edge, that vertical distance falls to about 0.72 eV.", "Holes: 1.27 mₑ along a, 430 along b and 3900 along c, with a harmonic mean of 3.81. Their density-of-states mass, with all bands and valleys, is 8.71 mₑ. At the edge's own wavevector, the next band of its spin lies 0.13 eV lower. Among the states within 0.1 eV of the edge, that vertical distance falls to about 0.12 eV.", "The gap of these bands, 0.86 eV, is well under HSE06's, 2.79, so their edges may be other states than the real ones, or have other shapes.", "The magnetic cell is twice as large as the crystal's primitive cell. That folds the bands, so the next band can be the same one, brought from another wavevector.", "The remaining notes are on the crystal's structure and ground state.", "The magnetic order is undecided, since the lowest states are too close to rank with confidence.", "The gap depends on the order: in r²SCAN and on the same k-points, another state, with a net moment of 1.0 μB per formula unit, has a gap that is 0.18 eV narrower."], "on_the_method": {"known_error": "We have no test on magnets or on bands as narrow as its electrons' and holes', whose masses depend strongly on the functional, and whose real carriers often hop as small polarons."}}, "run_times": {"this_property": ["r²SCAN single point with band energies, 6 runs (22 atoms, 120 k-points, spin-polarised): from 42 s (bands at 1 k-point) to 3.9 min (bands at 320 k-points) on 16 vCPUs, summing to 11 min.", "BoltzTraP2, band interpolation and Boltzmann transport (22 atoms, 10 bands, 440 irreducible k-points): 7 s on 4 vCPUs (AMD EPYC).", "Together these used 3.1 vCPU-hours."]}}